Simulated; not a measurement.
{"material": "Pnma HfSi(210) on P2₁/m HfS₃(001)", "family": "metals on semiconductors and insulators", "design": {"substrate": "HfS3", "film": "HfSi", "fit": 1}, "method": "One abrupt interface between two stoichiometric slabs in vacuum, at 0 K, with the film strained to the substrate. Indices are on the axes of each space group's standard setting. Each crystal was relaxed beforehand in r²SCAN+rVV10 in VASP. The learned potential PET-MAD ranked its faces and endings, and with D3 chose the arrangement, and but for magnetic metals and some other magnets set the film's thinning and inner displacements and each slab's far face, which DFT holds as they are. r²SCAN+rVV10 in our DFT code (PAW, 480 eV, dipole correction) relaxed up to 6 Å on each side of the interface, and the same atoms of each slab alone, for up to three pairs of endings. The values are those of the pair with the highest work of separation less the cost of its two cuts, which is the potential's less what the bare slabs gain in DFT. Band edges are those of the unstrained bulk crystals in HSE06, plus any spin–orbit shift from r²SCAN in VASP, lined up by the atoms' potentials in each slab's middle, and followed to the interface along any field there.", "check_against_measurements": {"summary": "The barriers were compared with published measurements on 249 pairs, whatever face was measured and with a pair's two barriers related by its measured gap, and were 0.45 eV off for electrons and 0.53 for holes (root mean square), with the largest misses on wide gaps. Their differences between two substrates under one metal beat predicting none, though for electrons only narrowly without the gaps of over 5 eV, but those between two metals on one substrate didn't: they were 0.44 eV off against 0.38, though 70% of those measured at 0.2 eV or more had the right sign. The works were compared with those of 62 pairs, mostly from liquid drops on ceramics or glass and then raised by 28% (the median by which the solid metals' calculated surface energies exceed their liquids' measured surface tensions), and were 0.76 J/m² too high on average, most of all on nitrides, SiC and diamond, and their differences were worse than predicting none (1.04 against 0.54 J/m²). The dipole is unchecked. Where two metals' barriers were calculated to differ by 0.65 eV or more, the measured difference was typically a third of that, so a ranking of metals is the calculation's, and may not hold in real contacts. The 25 electron barriers that were calculated at 0.6 eV or less, with 1.5 eV or more for holes, were 0.5 eV too low on average. About a fifth of the library was added after this comparison: most of its magnets, ordered alloys and semimetals, every crystal of over 24 atoms, and those with Pr, Nd or a noble gas. Eleven electron barriers with those metals, seven of them Cr's, were then 0.77 eV off, or 0.43 without Cr on BN, which was 2.2 eV too low. Three more were stopped unfinished.", "properties": {"electron barrier": {"bar": "missed, with an error in a change of substrate of 0.63 eV, against a bar of 0.40 and 1.31 for predicting no change", "least_change_taken_as_resolved": "0.65 eV"}, "hole barrier": {"bar": "missed, with an error in a change of substrate of 0.80 eV, against a bar of 0.40 and 1.71 for predicting no change", "least_change_taken_as_resolved": "0.8 eV"}}, "failed": {"a barrier's change between two metals on one substrate": "an error of 0.44 eV, against a bar of 0.40 and 0.38 for predicting no change", "work of separation": "an error in a change of 1.04 J/m², against a bar of 0.45 and 0.54 for predicting no change"}}, "known_limit": "Against measurements of liquid metals on crystals with a gap, this method's works of separation did worse than predicting no change. They are those of ideal, clean faces, and can be many times the measured ones, above all on diamond, SiC and nitrides.", "warnings": ["Nothing tests how far the two crystals would react in time, or whether this interface could be grown. Other faces, endings or oxygen contents can give very different values."], "caution": "Some of these results are doubtful; see the notes after them.", "substrate": {"formula": "HfS3", "space_group": "P2_1/m", "lattice_lengths_A": [5.096, 3.591, 8.996], "face": "(001)", "cells_in_the_ending": 1, "outer_planes_before_relaxing": "S₂, Hf at 1.6 Å, S at 2.5 Å", "on_the_relaxed_bare_face": "each element's outermost atom lies at a depth of 0.0 Å for S and 1.6 Å for Hf", "hse06_gap_eV": 1.94, "r2scan_rvv10_gap_without_spin_orbit_coupling_eV": 1.41, "spin_orbit_coupling_included": true, "bare_ionisation_energy_eV": 6.54, "bare_electron_affinity_eV": 4.6}, "film": {"formula": "HfSi", "space_group": "Pnma", "lattice_lengths_A": [6.853, 3.761, 5.218], "face": "(210)", "cells_in_the_ending": 1, "outer_planes_before_relaxing": "Hf₂Si₂, Hf₂Si₂ at 0.8 Å, Hf₂Si₂ at 2.6 Å", "on_the_relaxed_bare_face": "each element's outermost atom lies at a depth of 0.0 Å for Si and 0.4 Å for Hf", "note": "The lattice lengths are the unstrained crystal's, and the bare levels the strained film's.", "bare_work_function_eV": 4.25}, "fit": "2 cells of HfSi(210) on 6 of HfS₃(001), with [1-20] along [100], in 109.8 Å² and 224 atoms; the film is strained by +3.2% and +0.1% in the plane and −0.6% along its normal", "values": {"electron_barrier_eV": 0.18, "hole_barrier_eV": 1.76, "work_of_separation_J_per_m2": 0.86, "shortest_distance_across_A": 2.27, "interface_dipole_eV": -0.54}, "standard_errors": {"electron_barrier_eV": 0.2, "hole_barrier_eV": 0.2, "interface_dipole_eV": 0.2}, "definitions": {"electron_barrier_eV": "The substrate's conduction edge less the Fermi level.", "hole_barrier_eV": "The Fermi level less the substrate's valence edge.", "work_of_separation_J_per_m2": "The energy to part the interface into two relaxed slabs, with the film still strained.", "shortest_distance_across_A": "The shortest distance between an atom of the substrate and one of the film.", "interface_dipole_eV": "How far joining raises the film's levels against the substrate's, from where a common vacuum level puts them.", "standard_errors": "Rough allowances for tied endings, a field in a slab, charge in r²SCAN's bands or a semimetal's gap on the k-mesh. They aren't statistical, and leave out the method's own error."}, "search": ["the learned potential PET-MAD, with D3's dispersion, relaxed 32 placings, and has a work of separation of 1.24 J/m² for this one", "HfS₃ ends, before relaxing and in one cell of its face, in S₂, Hf at 1.6 Å, S at 2.5 Å", "HfSi ends, before relaxing and in one cell of its face, in Hf₂Si₂, Hf₂Si₂ at 0.8 Å, Hf₂Si₂ at 2.6 Å"], "other_endings": [], "bonding": "shortest distance across 2.27 Å (Si–S, the film's atom first); contacts within 1.17 times their covalent radii and 0.7 Å of both atoms' shortest: Si–S 1.8 per nm² at 2.27–2.33 Å, Hf–S 15.5 per nm² at 2.53–3.20 Å", "structure": {"cell_A": [[0.0, 10.191, 0.0], [-10.773, 0.0, 0.0], [0.0, 0.0, 50.4]], "symbols": "S S Hf S S Hf S S S S Hf S S Hf S S S S Hf S S Hf S S S S Hf S S Hf S S S S Hf S S Hf S S S S Hf S S Hf S S S S Hf S S Hf S S S S Hf S S Hf S S S S Hf S S Hf S S S S Hf S S Hf S S S S Hf S S Hf S S S S Hf S S Hf S S S S Hf S S Hf S S S S Hf S S Hf S S S S Hf S S Hf S S S S Hf S S Hf S S S S Hf S S Hf S S S S Hf S S Hf S S Si Si Hf Hf Hf Hf Si Si Si Si Hf Hf Hf Hf Si Si Si Si Hf Hf Hf Hf Si Si Si Si Hf Hf Hf Hf Si Si Si Si Hf Hf Hf Hf Si Si Si Si Hf Hf Hf Hf Si Si Si Si Hf Hf Hf Hf Si Si Si Si Hf Hf Hf Hf Si Si Si Si Hf Hf Hf Hf Si Si Si Si Hf Hf Hf Hf Si Si", "substrate_atoms": 144, "positions_from_the_learned_potential_A": [[-6.28, 4.94, 6.88], [-6.29, 1.92, 6.88], [-4.49, 0.88, 8.43], [-4.49, 3.43, 9.33], [-6.29, 0.87, 10.28], [-6.28, 3.42, 11.18], [-4.49, 2.38, 12.72], [-4.49, 4.45, 12.74], [-6.28, 1.02, 15.78], [-6.28, 3.1, 15.8], [-4.49, 2.05, 17.34], [-4.49, 4.6, 18.24], [-6.28, 2.05, 19.2], [-6.28, 4.6, 20.1], [-4.49, 3.56, 21.64], [-4.49, 0.54, 21.66], [-6.28, 2.2, 24.7], [-6.28, 4.28, 24.72], [-4.49, 3.23, 26.26], [-4.49, 0.7, 27.16], [-6.34, 3.25, 28.1], [-6.25, 0.69, 29.03], [-4.58, 4.35, 30.34], [-4.49, 2.16, 30.34], [-6.28, 10.03, 6.88], [-6.29, 7.01, 6.88], [-4.49, 5.97, 8.43], [-4.49, 8.52, 9.33], [-6.29, 5.97, 10.28], [-6.28, 8.52, 11.18], [-4.49, 7.48, 12.72], [-4.49, 9.55, 12.74], [-6.28, 6.12, 15.78], [-6.28, 8.19, 15.8], [-4.49, 7.15, 17.34], [-4.49, 9.7, 18.24], [-6.28, 7.15, 19.2], [-6.28, 9.7, 20.1], [-4.49, 8.65, 21.64], [-4.49, 5.63, 21.66], [-6.28, 7.3, 24.7], [-6.28, 9.37, 24.72], [-4.49, 8.33, 26.26], [-4.51, 5.78, 27.26], [-6.26, 8.33, 28.13], [-6.29, 5.86, 29.13], [-4.55, 9.81, 30.63], [-4.24, 6.9, 30.68], [-2.69, 4.94, 6.88], [-2.7, 1.92, 6.88], [-0.9, 0.88, 8.43], [-0.9, 3.43, 9.33], [-2.69, 0.87, 10.28], [-2.69, 3.42, 11.18], [-0.9, 2.38, 12.72], [-0.9, 4.45, 12.74], [-2.69, 1.02, 15.78], [-2.69, 3.1, 15.8], [-0.9, 2.05, 17.34], [-0.9, 4.6, 18.24], [-2.69, 2.05, 19.2], [-2.69, 4.6, 20.1], [-0.9, 3.56, 21.64], [-0.9, 0.54, 21.66], [-2.69, 2.2, 24.7], [-2.69, 4.28, 24.72], [-0.9, 3.23, 26.26], [-0.86, 0.69, 27.2], [-2.68, 3.2, 28.08], [-2.72, 0.67, 28.99], [-1.36, 3.95, 30.9], [-1.01, 1.83, 30.52], [-2.69, 10.03, 6.88], [-2.7, 7.01, 6.88], [-0.9, 5.97, 8.43], [-0.9, 8.52, 9.33], [-2.69, 5.97, 10.28], [-2.69, 8.52, 11.18], [-0.9, 7.48, 12.72], [-0.9, 9.55, 12.74], [-2.69, 6.12, 15.78], [-2.69, 8.19, 15.8], [-0.9, 7.15, 17.34], [-0.9, 9.7, 18.24], [-2.69, 7.15, 19.2], [-2.69, 9.7, 20.1], [-0.9, 8.65, 21.64], [-0.9, 5.63, 21.66], [-2.69, 7.3, 24.7], [-2.69, 9.37, 24.72], [-0.9, 8.33, 26.26], [-0.89, 5.76, 27.22], [-2.7, 8.3, 28.12], [-2.69, 5.63, 29.07], [-0.84, 9.6, 30.3], [-0.78, 6.68, 30.53], [-9.87, 4.94, 6.88], [-9.88, 1.92, 6.88], [-8.08, 0.88, 8.43], [-8.08, 3.43, 9.33], [-9.88, 0.87, 10.28], [-9.87, 3.42, 11.18], [-8.08, 2.38, 12.72], [-8.08, 4.45, 12.74], [-9.87, 1.02, 15.78], [-9.87, 3.1, 15.8], [-8.08, 2.05, 17.34], [-8.08, 4.6, 18.24], [-9.87, 2.05, 19.2], [-9.87, 4.6, 20.1], [-8.08, 3.56, 21.64], [-8.08, 0.54, 21.66], [-9.87, 2.2, 24.7], [-9.87, 4.28, 24.72], [-8.08, 3.23, 26.26], [-8.07, 0.68, 27.21], [-9.87, 3.24, 28.17], [-9.83, 0.71, 29.05], [-8.3, 4.7, 30.65], [-7.76, 1.78, 30.76], [-9.87, 10.03, 6.88], [-9.88, 7.01, 6.88], [-8.08, 5.97, 8.43], [-8.08, 8.52, 9.33], [-9.88, 5.97, 10.28], [-9.87, 8.52, 11.18], [-8.08, 7.48, 12.72], [-8.08, 9.55, 12.74], [-9.87, 6.12, 15.78], [-9.87, 8.19, 15.8], [-8.08, 7.15, 17.34], [-8.08, 9.7, 18.24], [-9.87, 7.15, 19.2], [-9.87, 9.7, 20.1], [-8.08, 8.65, 21.64], [-8.08, 5.63, 21.66], [-9.87, 7.3, 24.7], [-9.87, 9.37, 24.72], [-8.08, 8.33, 26.26], [-7.99, 5.81, 27.19], [-9.87, 8.35, 28.06], [-9.77, 5.85, 28.94], [-8.13, 9.4, 30.54], [-8.2, 7.27, 30.51], [-3.51, 0.0, 43.52], [-2.37, 5.1, 43.52], [-2.24, 2.45, 43.1], [-3.64, 7.54, 43.11], [-6.3, 9.64, 42.68], [-4.97, 4.54, 42.68], [-4.98, 1.82, 42.83], [-6.28, 6.92, 42.84], [-3.6, 2.76, 40.88], [-2.28, 7.85, 40.88], [-2.25, 5.15, 40.74], [-3.63, 0.06, 40.74], [-6.33, 2.13, 40.26], [-4.93, 7.23, 40.26], [-5.03, 4.53, 40.06], [-6.23, 9.62, 40.06], [-3.58, 5.46, 38.38], [-2.29, 0.36, 38.38], [-2.25, 7.85, 38.2], [-3.63, 2.76, 38.21], [-6.33, 4.87, 37.74], [-4.94, 9.97, 37.74], [-4.99, 7.26, 37.57], [-6.27, 2.17, 37.57], [-3.57, 8.21, 35.82], [-2.3, 3.13, 35.9], [-2.26, 0.41, 35.72], [-3.63, 5.5, 35.72], [-6.35, 7.57, 35.31], [-4.92, 2.47, 35.28], [-5.04, 9.97, 34.97], [-6.24, 4.86, 35.04], [-3.53, 0.81, 33.35], [-2.33, 5.92, 33.38], [-2.26, 3.22, 33.26], [-3.69, 8.3, 33.05], [-6.43, 0.1, 32.5], [-4.9, 5.28, 32.69], [-4.98, 2.58, 32.56], [-6.28, 7.65, 32.7], [-8.9, 0.0, 43.52], [-7.75, 5.1, 43.52], [-7.62, 2.45, 43.1], [-9.03, 7.54, 43.11], [-0.91, 9.64, 42.68], [-10.35, 4.54, 42.68], [-10.37, 1.82, 42.83], [-0.9, 6.92, 42.84], [-8.98, 2.76, 40.88], [-7.67, 7.85, 40.88], [-7.64, 5.15, 40.74], [-9.01, 0.06, 40.74], [-0.95, 2.13, 40.26], [-10.32, 7.23, 40.26], [-10.42, 4.53, 40.06], [-0.84, 9.62, 40.06], [-8.97, 5.46, 38.38], [-7.68, 0.36, 38.38], [-7.63, 7.85, 38.2], [-9.02, 2.76, 38.21], [-0.94, 4.87, 37.74], [-10.32, 9.97, 37.74], [-10.38, 7.26, 37.57], [-0.89, 2.17, 37.57], [-8.95, 8.2, 35.83], [-7.69, 3.1, 35.82], [-7.63, 0.39, 35.69], [-9.02, 5.49, 35.7], [-0.94, 7.56, 35.25], [-10.3, 2.47, 35.35], [-10.42, 9.95, 35.05], [-0.84, 4.87, 35.01], [-9.03, 0.75, 33.37], [-7.67, 5.85, 33.35], [-7.67, 3.15, 33.03], [-8.95, 8.25, 33.08], [-0.96, 0.24, 32.68], [-10.37, 5.19, 32.51], [-10.36, 2.57, 32.77], [-0.89, 7.75, 32.52]], "relaxed_positions_A": [[-6.28, 4.94, 6.88], [-6.29, 1.92, 6.88], [-4.49, 0.88, 8.43], [-4.49, 3.43, 9.33], [-6.29, 0.87, 10.28], [-6.28, 3.42, 11.18], [-4.49, 2.38, 12.72], [-4.49, 4.45, 12.74], [-6.28, 1.02, 15.78], [-6.28, 3.1, 15.8], [-4.49, 2.05, 17.34], [-4.49, 4.6, 18.24], [-6.28, 2.05, 19.2], [-6.28, 4.6, 20.1], [-4.49, 3.56, 21.64], [-4.49, 0.54, 21.66], [-6.28, 2.2, 24.7], [-6.28, 4.28, 24.72], [-4.49, 3.23, 26.26], [-4.5, 0.69, 27.16], [-6.34, 3.25, 28.09], [-6.27, 0.67, 29.06], [-4.58, 4.36, 30.34], [-4.51, 2.1, 30.36], [-6.28, 10.03, 6.88], [-6.29, 7.01, 6.88], [-4.49, 5.97, 8.43], [-4.49, 8.52, 9.33], [-6.29, 5.97, 10.28], [-6.28, 8.52, 11.18], [-4.49, 7.48, 12.72], [-4.49, 9.55, 12.74], [-6.28, 6.12, 15.78], [-6.28, 8.19, 15.8], [-4.49, 7.15, 17.34], [-4.49, 9.7, 18.24], [-6.28, 7.15, 19.2], [-6.28, 9.7, 20.1], [-4.49, 8.65, 21.64], [-4.49, 5.63, 21.66], [-6.28, 7.3, 24.7], [-6.28, 9.37, 24.72], [-4.49, 8.33, 26.26], [-4.51, 5.78, 27.24], [-6.26, 8.32, 28.12], [-6.34, 5.84, 29.13], [-4.53, 9.78, 30.67], [-4.32, 6.92, 30.67], [-2.69, 4.94, 6.88], [-2.7, 1.92, 6.88], [-0.9, 0.88, 8.43], [-0.9, 3.43, 9.33], [-2.69, 0.87, 10.28], [-2.69, 3.42, 11.18], [-0.9, 2.38, 12.72], [-0.9, 4.45, 12.74], [-2.69, 1.02, 15.78], [-2.69, 3.1, 15.8], [-0.9, 2.05, 17.34], [-0.9, 4.6, 18.24], [-2.69, 2.05, 19.2], [-2.69, 4.6, 20.1], [-0.9, 3.56, 21.64], [-0.9, 0.54, 21.66], [-2.69, 2.2, 24.7], [-2.69, 4.28, 24.72], [-0.9, 3.23, 26.26], [-0.87, 0.69, 27.2], [-2.69, 3.2, 28.08], [-2.74, 0.66, 29.02], [-1.3, 4.03, 30.86], [-1.05, 1.83, 30.52], [-2.69, 10.03, 6.88], [-2.7, 7.01, 6.88], [-0.9, 5.97, 8.43], [-0.9, 8.52, 9.33], [-2.69, 5.97, 10.28], [-2.69, 8.52, 11.18], [-0.9, 7.48, 12.72], [-0.9, 9.55, 12.74], [-2.69, 6.12, 15.78], [-2.69, 8.19, 15.8], [-0.9, 7.15, 17.34], [-0.9, 9.7, 18.24], [-2.69, 7.15, 19.2], [-2.69, 9.7, 20.1], [-0.9, 8.65, 21.64], [-0.9, 5.63, 21.66], [-2.69, 7.3, 24.7], [-2.69, 9.37, 24.72], [-0.9, 8.33, 26.26], [-0.91, 5.76, 27.23], [-2.71, 8.29, 28.13], [-2.71, 5.65, 29.1], [-0.82, 9.6, 30.3], [-0.79, 6.74, 30.57], [-9.87, 4.94, 6.88], [-9.88, 1.92, 6.88], [-8.08, 0.88, 8.43], [-8.08, 3.43, 9.33], [-9.88, 0.87, 10.28], [-9.87, 3.42, 11.18], [-8.08, 2.38, 12.72], [-8.08, 4.45, 12.74], [-9.87, 1.02, 15.78], [-9.87, 3.1, 15.8], [-8.08, 2.05, 17.34], [-8.08, 4.6, 18.24], [-9.87, 2.05, 19.2], [-9.87, 4.6, 20.1], [-8.08, 3.56, 21.64], [-8.08, 0.54, 21.66], [-9.87, 2.2, 24.7], [-9.87, 4.28, 24.72], [-8.08, 3.23, 26.26], [-8.08, 0.69, 27.19], [-9.88, 3.24, 28.17], [-9.8, 0.72, 29.08], [-8.27, 4.7, 30.67], [-7.82, 1.8, 30.73], [-9.87, 10.03, 6.88], [-9.88, 7.01, 6.88], [-8.08, 5.97, 8.43], [-8.08, 8.52, 9.33], [-9.88, 5.97, 10.28], [-9.87, 8.52, 11.18], [-8.08, 7.48, 12.72], [-8.08, 9.55, 12.74], [-9.87, 6.12, 15.78], [-9.87, 8.19, 15.8], [-8.08, 7.15, 17.34], [-8.08, 9.7, 18.24], [-9.87, 7.15, 19.2], [-9.87, 9.7, 20.1], [-8.08, 8.65, 21.64], [-8.08, 5.63, 21.66], [-9.87, 7.3, 24.7], [-9.87, 9.37, 24.72], [-8.08, 8.33, 26.26], [-8.02, 5.8, 27.16], [-9.87, 8.35, 28.06], [-9.77, 5.85, 28.98], [-8.07, 9.44, 30.47], [-8.16, 7.26, 30.44], [-3.49, -0.08, 43.6], [-2.34, 5.01, 43.6], [-2.21, 2.36, 43.18], [-3.62, 7.45, 43.18], [-6.28, 9.55, 42.76], [-4.94, 4.46, 42.76], [-4.96, 1.74, 42.91], [-6.26, 6.83, 42.91], [-3.57, 2.67, 40.96], [-2.26, 7.77, 40.96], [-2.22, 5.06, 40.82], [-3.6, -0.03, 40.82], [-6.31, 2.04, 40.34], [-4.91, 7.14, 40.34], [-5.01, 4.44, 40.13], [-6.2, 9.53, 40.14], [-3.56, 5.37, 38.46], [-2.27, 0.28, 38.46], [-2.22, 7.76, 38.28], [-3.6, 2.67, 38.29], [-6.3, 4.78, 37.82], [-4.91, 9.88, 37.82], [-4.96, 7.17, 37.65], [-6.25, 2.08, 37.65], [-3.54, 8.18, 35.89], [-2.27, 3.09, 35.96], [-2.25, 0.37, 35.79], [-3.58, 5.46, 35.79], [-6.32, 7.56, 35.4], [-4.9, 2.47, 35.36], [-5.04, 9.96, 35.03], [-6.2, 4.86, 35.1], [-3.5, 0.82, 33.38], [-2.29, 5.94, 33.43], [-2.21, 3.23, 33.32], [-3.67, 8.29, 33.13], [-6.45, 0.14, 32.49], [-4.87, 5.3, 32.68], [-4.95, 2.58, 32.6], [-6.33, 7.67, 32.8], [-8.87, -0.08, 43.6], [-7.73, 5.01, 43.6], [-7.6, 2.36, 43.18], [-9.0, 7.45, 43.18], [-0.89, 9.55, 42.76], [-10.33, 4.46, 42.76], [-10.34, 1.74, 42.91], [-0.87, 6.83, 42.91], [-8.96, 2.67, 40.96], [-7.64, 7.77, 40.96], [-7.61, 5.06, 40.82], [-8.99, -0.03, 40.82], [-0.92, 2.04, 40.34], [-10.29, 7.14, 40.34], [-10.4, 4.44, 40.13], [-0.82, 9.53, 40.14], [-8.94, 5.37, 38.46], [-7.65, 0.28, 38.46], [-7.61, 7.76, 38.28], [-8.99, 2.67, 38.29], [-0.91, 4.78, 37.82], [-10.3, 9.88, 37.82], [-10.35, 7.17, 37.65], [-0.86, 2.08, 37.65], [-8.92, 8.17, 35.95], [-7.66, 3.07, 35.89], [-7.62, 0.37, 35.76], [-8.98, 5.46, 35.78], [-0.9, 7.56, 35.34], [-10.27, 2.46, 35.43], [-10.42, 9.96, 35.13], [-0.79, 4.88, 35.08], [-9.02, 0.73, 33.41], [-7.66, 5.84, 33.38], [-7.63, 3.14, 33.12], [-8.97, 8.24, 33.29], [-0.93, 0.31, 32.67], [-10.35, 5.23, 32.55], [-10.3, 2.61, 32.86], [-0.89, 7.79, 32.58]], "largest_force_eV_per_A": 0.034}, "notes_on_the_results": {"warnings": ["The Fermi level has reached r²SCAN's own conduction band, whose carriers hold it back, so the barriers are less sure. The edges are read just behind the relaxed atoms.", "The crystals have begun to react or mix, and the values include that. These atoms have lost at least half of their shortest bonds to their own crystal, and are bonded to the other: 1 S of HfS₃ (from S to Si)."]}, "run_times": ["structure search with the learned potential PET-MAD and D3 (224 atoms): 405 s on 16 vCPUs (AMD EPYC).", "r²SCAN+rVV10 potentials and edges of a bulk crystal in our DFT code (8 atoms): 7 s on 16 vCPUs (Intel Xeon).", "HSE06 band edges of a bulk crystal in our DFT code (8 atoms): 13 s on 16 vCPUs (Intel Xeon).", "r²SCAN+rVV10 relaxation of a slab in our DFT code, 3 runs (80 to 224 atoms): 114 to 1,306 s each on 16 vCPUs (AMD EPYC).", "r²SCAN+rVV10 single point of a slab in our DFT code (224 atoms): 582 s on 60 vCPUs (Intel Xeon).", "r²SCAN+rVV10 single point of a slab in our DFT code, 2 runs (80 to 144 atoms): 154 to 405 s each on 16 vCPUs (AMD EPYC, Intel Xeon)."]}